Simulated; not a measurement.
{"formula": "CsAcCdTe3", "space_group": "Cmcm", "property": "Bader charges", "method": {"name": "r²SCAN+rVV10, with Bader's analysis of the density", "program": "our DFT code", "known_error": "In our tests on over 100 crystals, our DFT code's and VASP's mean charges of an element differed by 0.01 e in the median, and by about 0.3 e at most, in perchlorates, where our DFT code's match a calculation with all the electrons."}, "notes": ["A Bader charge is not an oxidation state: in a salt it's usually smaller, and in an alloy it also counts how the atoms share the space.", "Our own script averages the atoms' charges, and gives any maximum of the density on a bond between two like atoms of a non-metal or metalloid to those atoms.", "The values leave out spin–orbit coupling.", "The remaining notes are on the crystal's structure and ground state.", "The gap in r²SCAN+rVV10 is typically 20 to 30% too narrow, by our tests.", "With spin–orbit coupling a gap in r²SCAN+rVV10 is usually too narrow, so it needn't be nearer the real one than the gap without."], "values": {"mean_charges_e": {"Cs": 0.79, "Cd": 0.48, "Ac": 1.91, "Te": -1.06}, "mean_basin_volumes_Å3": {"Cs": 40.6, "Cd": 23.6, "Ac": 27.1, "Te": 52.0}}, "structure": {"cell": {"a": 4.759, "b": 16.541, "c": 12.561}, "sites": [["Cs", "4c", 0, 0.2548, 0.25], ["Cd", "4c", 0, 0.5413, 0.25], ["Ac", "4a", 0, 0, 0], ["Te", "4c", 0, 0.9361, 0.25], ["Te", "8f", 0, 0.3671, 0.5612]], "relaxed_in": "r²SCAN+rVV10", "starting_structure": "a guess, made by putting other elements into another crystal's structure, and relaxing or resizing it with learned potentials"}, "ground_state": {"method": "r²SCAN+rVV10", "program": "our DFT code", "energy_above_hull_meV_per_atom": 0, "magnetic_order": "none"}, "run_times": {"this_property": ["Our DFT code, r²SCAN+rVV10 single point with Bader charges (12 atoms, 96 k-points): 53 s on 4 vCPUs (AMD EPYC)."]}}